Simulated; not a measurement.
{"material": "P-3m1 SnS₂(0001) on F-43m GaN(111)A", "family": "junctions of semiconductors and insulators", "design": {"substrate": "GaN F-43m", "film": "SnS2", "fit": 1}, "method": "One abrupt interface between two stoichiometric slabs in vacuum, at 0 K, with the film strained to the substrate. Indices are on the axes of each space group's standard setting. Each crystal was relaxed beforehand in r²SCAN+rVV10 in VASP. The learned potential PET-MAD ranked its faces and endings, and with D3 chose the arrangement, and but for magnetic metals and some other magnets set the film's thinning and inner displacements and each slab's far face, which DFT holds as they are. r²SCAN+rVV10 in our DFT code (PAW, 480 eV, dipole correction) relaxed up to 6 Å on each side of the interface, and the same atoms of each slab alone, for up to three pairs of endings. The values are those of the pair with the highest work of separation less the cost of its two cuts, which is the potential's less what the bare slabs gain in DFT. Band edges are those of the unstrained bulk crystals in HSE06, plus any spin–orbit shift from r²SCAN in VASP, lined up by the atoms' potentials in each slab's middle, and followed to the interface along any field there.", "check_against_measurements": {"summary": "The valence offsets were compared with published measurements on 103 pairs, whatever face was measured, and the conduction offsets on 40, many of them derived from measured gaps. They were 0.91 and 0.93 eV off (root mean square). Half of the valence offsets were within 0.38 eV, but 19 missed by over 1 eV, and the worst by 3.9 eV. Sorted afterwards, those with a face that is said to be made neutral by a partly filled plane, or with a warning of a field, did no better than predicting no change, and those with a gap of over 6 eV were about 1.2 eV off. The work and the dipole are unchecked. About a fifth of the library was added after this comparison: most of its magnets, ordered alloys and semimetals, every crystal of over 24 atoms, and those with Pr, Nd or a noble gas.", "properties": {"valence offset": {"bar": "missed, with a mean error in a change of 0.92 eV, against a bar of 0.35 and 1.76 for predicting no change", "least_change_taken_as_resolved": "0.95 eV"}, "conduction offset": {"bar": "missed, with a mean error in a change of 0.70 eV, against a bar of 0.35 and 1.42 for predicting no change", "least_change_taken_as_resolved": "0.95 eV"}}}, "known_limit": "Our DFT code often warns that a k-mesh, which is shifted off Γ, lacks the crystal's symmetry. For 107 bulk crystals with that warning, the HSE06 gaps were within 0.1 eV of VASP's. Its effect on the slabs is untested.", "warnings": ["Nothing tests how far the two crystals would react in time, or whether this interface could be grown. Other faces, endings or oxygen contents can give very different values."], "caution": "Some of these results are doubtful; see the notes after them.", "substrate": {"formula": "GaN", "space_group": "F-43m", "lattice_lengths_A": [4.497, 4.497, 4.497], "face": "(111)A", "cells_in_the_ending": 4, "outer_planes_before_relaxing": "N, Ga₄ at 1.9 Å, N₄ at 2.6 Å", "on_the_relaxed_bare_face": "each element's outermost atom lies at a depth of 0.0 Å for N and 1.1 Å for Ga", "hse06_gap_eV": 3.0, "r2scan_rvv10_gap_without_spin_orbit_coupling_eV": 2.14, "spin_orbit_coupling_included": true, "bare_ionisation_energy_eV": 7.61, "bare_electron_affinity_eV": 4.6}, "film": {"formula": "SnS2", "space_group": "P-3m1", "lattice_lengths_A": [3.664, 3.664, 5.928], "face": "(0001)", "cells_in_the_ending": 1, "outer_planes_before_relaxing": "S, Sn at 1.5 Å, S at 2.9 Å", "on_the_relaxed_bare_face": "each element's outermost atom lies at a depth of 0.0 Å for S and 1.5 Å for Sn", "note": "The lattice lengths are the unstrained crystal's, and the bare levels the strained film's.", "hse06_gap_eV": 2.28, "r2scan_rvv10_gap_without_spin_orbit_coupling_eV": 1.69, "spin_orbit_coupling_included": true, "bare_ionisation_energy_eV": 7.32, "bare_electron_affinity_eV": 5.03}, "fit": "3 cells of SnS₂(0001) on 4 of GaN(111)A, with [01-10] along [10-1], in 35.0 Å² and 108 atoms; the film is strained by +0.2% and +0.2% in the plane and +0.0% along its normal", "values": {"valence_offset_eV": 0.75, "conduction_offset_eV": 0.03, "work_of_separation_J_per_m2": 1.22, "shortest_distance_across_A": 1.67, "interface_dipole_eV": 0.46, "alignment": "between types I and II, as the two conduction edges are nearly level"}, "standard_errors": {"valence_offset_eV": 0.14, "conduction_offset_eV": 0.14, "interface_dipole_eV": 0.14}, "definitions": {"valence_offset_eV": "The film's valence edge less the substrate's.", "conduction_offset_eV": "The film's conduction edge less the substrate's.", "work_of_separation_J_per_m2": "The energy to part the interface into two relaxed slabs, with the film still strained.", "shortest_distance_across_A": "The shortest distance between an atom of the substrate and one of the film.", "interface_dipole_eV": "How far joining raises the film's levels against the substrate's, from where a common vacuum level puts them.", "standard_errors": "Rough allowances for tied endings, a field in a slab, charge in r²SCAN's bands or a semimetal's gap on the k-mesh. They aren't statistical, and leave out the method's own error."}, "search": ["the learned potential PET-MAD, with D3's dispersion, relaxed 32 placings of 2 pairs of endings, and has a work of separation of 1.40 J/m² for this one", "GaN(111)A is made neutral by a partly filled outer plane, and ends, before relaxing and in 4 cells of its face, in N, Ga₄ at 1.9 Å, N₄ at 2.6 Å", "SnS₂ ends, before relaxing and in one cell of its face, in S, Sn at 1.5 Å, S at 2.9 Å"], "other_endings": ["in the same DFT with GaN ending in Ga₃, N₄ at 0.6 Å, Ga₄ at 2.6 Å, which ranks 0.96 J/m² behind: valence offset −0.65 eV, conduction offset −1.37 eV, dipole +1.22 eV and work of separation 0.66 J/m², with a bare ionisation energy of 5.45 eV for GaN and S–Ga nearest across (its joined cell's furthest atom, of Ga, moved 0.19 Å; less sure, for a field in a slab, next to no gap in the joined cell and states deep in a bare slab's gap)"], "bonding": "shortest distance across 1.67 Å (S–N, the film's atom first); contacts within 1.17 times their covalent radii and 0.7 Å of both atoms' shortest: S–N 2.9 per nm² at 1.67 Å, Sn–N 2.9 per nm² at 2.07 Å, S–Ga 8.6 per nm² at 2.29–2.35 Å", "structure": {"cell_A": [[6.359, 0.0, 0.0], [-3.18, 5.507, 0.0], [0.0, 0.0, 57.6]], "symbols": "N N N Ga Ga Ga Ga N N N N Ga Ga Ga Ga N N N N Ga Ga Ga Ga N N N N Ga Ga Ga Ga N N N N Ga Ga Ga Ga N N N N Ga Ga Ga Ga N N N N Ga Ga Ga Ga N N N N Ga Ga Ga Ga N N N N Ga Ga Ga Ga N S Sn S S Sn S S Sn S S Sn S S Sn S S Sn S S Sn S S Sn S S Sn S S Sn S S Sn S S Sn S", "substrate_atoms": 72, "positions_from_the_learned_potential_A": [[4.75, 2.77, 6.66], [3.18, 5.47, 6.66], [1.62, 2.77, 6.66], [0.0, 3.42, 7.28], [1.38, 1.04, 7.28], [3.18, 3.67, 7.21], [4.99, 1.04, 7.28], [0.0, 3.69, 9.21], [1.61, 0.91, 9.21], [3.18, 3.67, 9.23], [4.75, 0.91, 9.21], [1.61, 4.58, 9.85], [3.18, 1.86, 9.85], [-1.61, 4.58, 9.85], [0.0, 1.84, 9.88], [1.59, 4.59, 11.8], [3.18, 1.84, 11.8], [-1.59, 4.59, 11.8], [-0.0, 1.84, 11.8], [0.0, 0.0, 12.45], [-1.59, 2.75, 12.45], [-0.0, 5.51, 12.45], [1.59, 2.75, 12.45], [0.0, 0.0, 14.4], [-1.59, 2.75, 14.4], [-0.0, 5.51, 14.4], [1.59, 2.75, 14.4], [1.59, 0.92, 15.04], [-0.0, 3.67, 15.04], [4.77, 0.92, 15.04], [3.18, 3.67, 15.04], [1.59, 0.92, 16.99], [-0.0, 3.67, 16.99], [4.77, 0.92, 16.99], [3.18, 3.67, 16.99], [3.18, 1.84, 17.64], [1.59, 4.59, 17.64], [0.0, 1.84, 17.64], [-1.59, 4.59, 17.64], [3.18, 1.84, 19.59], [1.59, 4.59, 19.59], [0.0, 1.84, 19.59], [-1.59, 4.59, 19.59], [-1.59, 2.75, 20.24], [-0.0, 0.0, 20.24], [1.59, 2.75, 20.24], [3.18, 0.0, 20.24], [-1.59, 2.75, 22.18], [-0.0, 0.0, 22.18], [1.59, 2.75, 22.18], [3.18, 0.0, 22.18], [-0.0, 3.67, 22.83], [1.59, 0.92, 22.83], [3.18, 3.67, 22.83], [4.77, 0.92, 22.83], [0.0, 3.68, 24.8], [1.58, 0.93, 24.8], [3.19, 3.66, 24.81], [4.76, 0.91, 24.8], [1.6, 4.58, 25.41], [3.17, 1.83, 25.41], [-1.58, 4.6, 25.4], [-0.02, 1.85, 25.39], [1.62, 4.55, 27.41], [3.16, 1.82, 27.4], [-1.58, 4.62, 27.4], [-0.06, 1.86, 27.35], [0.0, 0.03, 27.93], [4.73, 2.78, 27.97], [0.04, 5.5, 27.98], [1.56, 2.72, 28.03], [1.21, 2.27, 29.88], [2.81, 1.4, 50.94], [4.93, 1.4, 49.48], [0.69, 5.07, 48.01], [2.81, 1.39, 45.02], [4.93, 1.39, 43.56], [0.69, 5.06, 42.09], [2.81, 1.39, 39.09], [4.93, 1.39, 37.63], [0.69, 5.06, 36.17], [2.73, 1.51, 33.24], [4.9, 1.42, 31.96], [0.54, 5.3, 30.28], [-0.37, 3.23, 50.94], [1.75, 3.23, 49.48], [0.69, 1.4, 48.01], [-0.37, 3.23, 45.02], [1.75, 3.23, 43.56], [0.69, 1.39, 42.09], [-0.37, 3.23, 39.09], [1.75, 3.23, 37.63], [0.69, 1.39, 36.17], [-0.21, 3.22, 33.24], [1.82, 3.31, 31.61], [0.42, 0.89, 30.19], [2.81, 5.07, 50.94], [-1.43, 5.07, 49.48], [3.87, 3.23, 48.01], [2.81, 5.06, 45.02], [-1.43, 5.06, 43.56], [3.87, 3.23, 42.09], [2.81, 5.06, 39.09], [-1.43, 5.06, 37.63], [3.87, 3.23, 36.17], [2.78, 4.99, 33.29], [-1.38, 5.04, 31.97], [4.15, 3.22, 30.25]], "relaxed_positions_A": [[4.75, 2.77, 6.66], [3.18, 5.47, 6.66], [1.62, 2.77, 6.66], [0.0, 3.42, 7.28], [1.38, 1.04, 7.28], [3.18, 3.67, 7.21], [4.99, 1.04, 7.28], [0.0, 3.69, 9.21], [1.61, 0.91, 9.21], [3.18, 3.67, 9.23], [4.75, 0.91, 9.21], [1.61, 4.58, 9.85], [3.18, 1.86, 9.85], [-1.61, 4.58, 9.85], [0.0, 1.84, 9.88], [1.59, 4.59, 11.8], [3.18, 1.84, 11.8], [-1.59, 4.59, 11.8], [0.0, 1.84, 11.8], [0.0, 0.0, 12.45], [-1.59, 2.75, 12.45], [0.0, 5.51, 12.45], [1.59, 2.75, 12.45], [0.0, 0.0, 14.4], [-1.59, 2.75, 14.4], [0.0, 5.51, 14.4], [1.59, 2.75, 14.4], [1.59, 0.92, 15.04], [0.0, 3.67, 15.04], [4.77, 0.92, 15.04], [3.18, 3.67, 15.04], [1.59, 0.92, 16.99], [0.0, 3.67, 16.99], [4.77, 0.92, 16.99], [3.18, 3.67, 16.99], [3.18, 1.84, 17.64], [1.59, 4.59, 17.64], [0.0, 1.84, 17.64], [-1.59, 4.59, 17.64], [3.18, 1.84, 19.59], [1.59, 4.59, 19.59], [0.0, 1.84, 19.59], [-1.59, 4.59, 19.59], [-1.59, 2.75, 20.24], [0.0, 0.0, 20.24], [1.59, 2.75, 20.24], [3.18, 0.0, 20.24], [-1.59, 2.75, 22.18], [0.0, 0.0, 22.18], [1.59, 2.75, 22.18], [3.18, 0.0, 22.18], [0.0, 3.67, 22.83], [1.59, 0.92, 22.83], [3.18, 3.67, 22.83], [4.77, 0.92, 22.83], [0.01, 3.69, 24.78], [1.58, 0.93, 24.78], [3.2, 3.66, 24.79], [4.76, 0.91, 24.79], [1.61, 4.58, 25.43], [3.17, 1.83, 25.43], [-1.58, 4.6, 25.41], [-0.02, 1.85, 25.4], [1.65, 4.56, 27.41], [3.16, 1.81, 27.39], [-1.56, 4.61, 27.36], [-0.05, 1.87, 27.34], [0.04, 0.04, 27.97], [4.72, 2.78, 28.02], [0.04, 5.48, 28.02], [1.56, 2.73, 28.07], [1.09, 2.34, 29.89], [2.79, 1.45, 51.13], [4.91, 1.45, 49.67], [0.67, 5.12, 48.2], [2.79, 1.45, 45.21], [4.91, 1.45, 43.75], [0.68, 5.12, 42.28], [2.79, 1.45, 39.28], [4.91, 1.45, 37.82], [0.68, 5.12, 36.36], [2.28, 1.41, 33.21], [4.81, 1.41, 32.28], [0.53, 5.34, 30.26], [-0.39, 3.29, 51.13], [1.73, 3.29, 49.67], [0.67, 1.45, 48.2], [-0.39, 3.28, 45.21], [1.73, 3.28, 43.75], [0.68, 1.45, 42.28], [-0.39, 3.28, 39.28], [1.73, 3.28, 37.82], [0.68, 1.45, 36.36], [-0.2, 3.51, 33.26], [1.69, 3.25, 31.65], [0.31, 0.89, 30.15], [2.79, 5.13, 51.13], [-1.45, 5.13, 49.67], [3.85, 3.29, 48.2], [2.79, 5.12, 45.21], [-1.45, 5.12, 43.75], [3.86, 3.28, 42.28], [2.79, 5.12, 39.28], [-1.45, 5.12, 37.82], [3.86, 3.28, 36.36], [2.91, 4.68, 33.21], [-1.45, 4.99, 31.76], [4.03, 3.16, 30.21]], "largest_force_eV_per_A": 0.081}, "notes_on_the_results": {"warnings": ["The slab of GaN carries a field, by which its levels are put 0.93 eV lower at the interface than in its middle. The values are less sure for that.", "Alone, the slab of GaN has states deep in its gap, as a face that isn't fully reconstructed does. Its bare levels, the dipole and the work may therefore be far from a real surface's, and so may the line-up where the crystals hardly bond.", "The joined cell has next to no gap in r²SCAN, so the offsets depend on how the states there are filled.", "Alone, the slab of GaN has rearranged, moving an atom of N by 2.0 Å. Its bare levels are that slab's, and the work is measured against it."]}, "run_times": ["structure search with the learned potential PET-MAD and D3 (108 atoms): 305 s on 16 vCPUs (AMD EPYC).", "r²SCAN+rVV10 potentials and edges of a bulk crystal in our DFT code, 2 runs (2 to 3 atoms): 4 to 6 s each on 16 vCPUs (AMD EPYC).", "HSE06 band edges of a bulk crystal in our DFT code, 2 runs (2 to 3 atoms): 4 to 7 s each on 16 vCPUs (AMD EPYC, Intel Xeon).", "r²SCAN+rVV10 relaxation of a slab in our DFT code, 5 runs (36 to 108 atoms): 29 to 813 s each on 16 vCPUs (AMD EPYC).", "r²SCAN+rVV10 single point of a slab in our DFT code, 5 runs (36 to 108 atoms): 14 to 304 s each on 16 vCPUs (AMD EPYC, Intel Xeon)."]}